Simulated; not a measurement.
{"material": "R-3m GeSb₂Te₄(0001) on Pnma SrV₂O₆(100)", "family": "junctions of semiconductors and insulators", "design": {"substrate": "SrV2O6", "film": "GeSb2Te4", "fit": 1}, "method": "One abrupt interface between two stoichiometric slabs in vacuum, at 0 K, with the film strained to the substrate. Indices are on the axes of each space group's standard setting. Each crystal was relaxed beforehand in r²SCAN+rVV10 in VASP. The learned potential PET-MAD ranked its faces and endings, and with D3 chose the arrangement, and but for magnetic metals and some other magnets set the film's thinning and inner displacements and each slab's far face, which DFT holds as they are. r²SCAN+rVV10 in our DFT code (PAW, 480 eV, dipole correction) relaxed up to 6 Å on each side of the interface, and the same atoms of each slab alone, for up to three pairs of endings. The values are those of the pair with the highest work of separation less the cost of its two cuts, which is the potential's less what the bare slabs gain in DFT. Band edges are those of the unstrained bulk crystals in HSE06, plus any spin–orbit shift, lined up by the atoms' potentials in each slab's middle, and followed to the interface along any field there. The spin–orbit shifts of GeSb₂Te₄ are HSE06's own, on that build. They're how far the whole zone's edges move, against the mean potential, when the coupling is turned on. The spin–orbit shifts of SrV₂O₆ are from r²SCAN in VASP.", "check_against_measurements": {"summary": "The valence offsets were compared with published measurements on 103 pairs, whatever face was measured, and the conduction offsets on 40, many of them derived from measured gaps. They were 0.91 and 0.93 eV off (root mean square). Half of the valence offsets were within 0.38 eV, but 19 missed by over 1 eV, and the worst by 3.9 eV. Sorted afterwards, those with a face that is said to be made neutral by a partly filled plane, or with a warning of a field, did no better than predicting no change, and those with a gap of over 6 eV were about 1.2 eV off. The work and the dipole are unchecked. About a fifth of the library was added after this comparison: most of its magnets, ordered alloys and semimetals, every crystal of over 24 atoms, and those with Pr, Nd or a noble gas.", "properties": {"valence offset": {"bar": "missed, with a mean error in a change of 0.92 eV, against a bar of 0.35 and 1.76 for predicting no change", "least_change_taken_as_resolved": "0.95 eV"}, "conduction offset": {"bar": "missed, with a mean error in a change of 0.70 eV, against a bar of 0.35 and 1.42 for predicting no change", "least_change_taken_as_resolved": "0.95 eV"}}}, "known_limit": "Our DFT code often warns that a k-mesh, which is shifted off Γ, lacks the crystal's symmetry. For 107 bulk crystals with that warning, the HSE06 gaps were within 0.1 eV of VASP's. Its effect on the slabs is untested.", "warnings": ["Only those faces of SrV₂O₆ that have small cells were tried, so it may have one of lower energy.", "GeSb₂Te₄ is a small ordered cell, which stands for a crystal whose mixed atoms are usually disordered. Its gap and band edges may differ from a random one's by a few tenths of an eV.", "Nothing tests how far the two crystals would react in time, or whether this interface could be grown. Other faces, endings or oxygen contents can give very different values."], "caution": "Some of these results are doubtful; see the notes after them.", "substrate": {"formula": "SrV2O6", "space_group": "Pnma", "lattice_lengths_A": [9.663, 3.646, 12.536], "face": "(100)", "cells_in_the_ending": 1, "outer_planes_before_relaxing": "O, VO at 1.8 Å, O at 2.0 Å, SrO at 2.8 Å (the cut goes through a plane of V₂O₃, and leaves it partly filled, with VO)", "on_the_relaxed_bare_face": "each element's outermost atom lies at a depth of 0.0 Å for O, 1.5 Å for V and 2.9 Å for Sr", "hse06_gap_eV": 4.19, "r2scan_rvv10_gap_without_spin_orbit_coupling_eV": 2.97, "spin_orbit_coupling_included": true, "bare_ionisation_energy_eV": 10.02, "bare_electron_affinity_eV": 5.83}, "film": {"formula": "GeSb2Te4", "space_group": "R-3m", "lattice_lengths_A": [4.26, 4.26, 41.25], "face": "(0001)", "cells_in_the_ending": 1, "outer_planes_before_relaxing": "Te, Sb at 1.7 Å", "on_the_relaxed_bare_face": "each element's outermost atom lies at a depth of 0.0 Å for Te, 1.7 Å for Sb and 5.5 Å for Ge", "note": "The lattice lengths are the unstrained crystal's, and the bare levels the strained film's.", "hse06_gap_eV": 0.12, "r2scan_rvv10_gap_without_spin_orbit_coupling_eV": 0.31, "spin_orbit_coupling_included": true, "bare_ionisation_energy_eV": 4.51, "bare_electron_affinity_eV": 4.39}, "fit": "6 cells of GeSb₂Te₄(0001) on 2 of SrV₂O₆(100), with [10-10] along [010], in 91.4 Å² and 228 atoms; the film is strained by −1.2% and −1.9% in the plane and +1.7% along its normal", "values": {"valence_offset_eV": 3.81, "conduction_offset_eV": -0.26, "work_of_separation_J_per_m2": 0.19, "shortest_distance_across_A": 2.85, "interface_dipole_eV": -1.7, "alignment": "straddling (type I), with the lower conduction edge in GeSb₂Te₄ and the higher valence edge in GeSb₂Te₄"}, "standard_errors": {"valence_offset_eV": 0.2, "conduction_offset_eV": 0.2, "interface_dipole_eV": 0.2}, "definitions": {"valence_offset_eV": "The film's valence edge less the substrate's.", "conduction_offset_eV": "The film's conduction edge less the substrate's.", "work_of_separation_J_per_m2": "The energy to part the interface into two relaxed slabs, with the film still strained.", "shortest_distance_across_A": "The shortest distance between an atom of the substrate and one of the film.", "interface_dipole_eV": "How far joining raises the film's levels against the substrate's, from where a common vacuum level puts them.", "standard_errors": "Rough allowances for tied endings, a field in a slab, charge in r²SCAN's bands or a semimetal's gap on the k-mesh. They aren't statistical, and leave out the method's own error."}, "search": ["the learned potential PET-MAD, with D3's dispersion, relaxed 32 placings, and has a work of separation of 0.31 J/m² for this one", "SrV₂O₆ ends, before relaxing and in one cell of its face, in O, VO at 1.8 Å, O at 2.0 Å, SrO at 2.8 Å (the cut goes through a plane of V₂O₃, and leaves it partly filled, with VO)", "GeSb₂Te₄ ends, before relaxing and in one cell of its face, in Te, Sb at 1.7 Å"], "other_endings": [], "bonding": "shortest distance across 2.85 Å (Te–O, the film's atom first); contacts within 1.17 times their covalent radii and 0.7 Å of both atoms' shortest: none", "structure": {"cell_A": [[7.292, 0.0, 0.0], [0.0, 12.536, 0.0], [0.0, 0.0, 64.0]], "symbols": "O V O O O Sr O O V V O O O Sr O O O V V O O O Sr O O O V V O O O Sr O O O V V O O O Sr O O O V V O O O Sr O O O V V O O O Sr O O O V V O O Sr O O O V O O V O O O Sr O O V V O O O Sr O O O V V O O O Sr O O O V V O O O Sr O O O V V O O O Sr O O O V V O O O Sr O O O V V O O O Sr O O O V V O O Sr O O O V O Te Sb Te Ge Te Sb Te Te Sb Te Ge Te Sb Te Te Sb Te Ge Te Sb Te Te Sb Te Ge Te Sb Te Te Sb Te Ge Te Sb Te Te Sb Te Ge Te Sb Te Te Sb Te Ge Te Sb Te Te Sb Te Ge Te Sb Te Te Sb Te Ge Te Sb Te Te Sb Te Ge Te Sb Te Te Sb Te Ge Te Sb Te Te Sb Te Ge Te Sb Te", "substrate_atoms": 144, "positions_from_the_learned_potential_A": [[2.73, 7.79, 7.39], [2.73, 8.05, 8.94], [2.73, 9.72, 9.23], [0.91, 7.6, 9.36], [2.73, 0.28, 10.0], [0.91, 11.0, 10.33], [2.73, 7.03, 10.82], [2.74, 2.77, 11.03], [0.91, 7.4, 11.28], [2.73, 1.18, 11.39], [0.92, 8.89, 11.87], [0.91, 0.88, 11.92], [2.73, 11.16, 12.16], [2.73, 4.69, 12.64], [0.91, 6.29, 12.6], [2.73, 1.16, 13.47], [0.91, 3.21, 13.57], [2.73, 10.92, 13.8], [0.91, 1.59, 13.83], [2.74, 9.3, 14.12], [0.91, 11.39, 14.12], [2.73, 5.99, 14.79], [0.91, 7.79, 15.07], [0.91, 1.33, 15.48], [2.73, 11.71, 15.68], [2.73, 3.58, 15.89], [0.91, 11.42, 16.16], [2.73, 5.15, 16.27], [0.91, 9.85, 16.53], [0.91, 5.44, 16.75], [2.73, 7.6, 16.94], [2.73, 1.52, 17.36], [0.91, 12.26, 17.63], [2.73, 5.15, 18.31], [0.91, 3.06, 18.36], [2.73, 7.85, 18.6], [0.91, 4.69, 18.66], [2.73, 9.47, 18.89], [0.91, 7.38, 18.94], [2.73, 0.28, 19.63], [0.91, 11.02, 19.9], [0.91, 4.94, 20.31], [2.73, 7.09, 20.51], [2.73, 2.69, 20.73], [0.91, 7.38, 20.99], [2.73, 1.11, 21.1], [0.91, 8.96, 21.36], [0.91, 0.83, 21.58], [2.73, 11.21, 21.78], [2.73, 4.75, 22.19], [0.91, 6.55, 22.46], [2.73, 1.12, 23.15], [0.9, 3.22, 23.12], [2.73, 11.02, 23.43], [0.91, 1.61, 23.46], [2.72, 9.4, 23.71], [0.91, 11.45, 23.8], [2.74, 6.32, 24.74], [0.91, 7.94, 24.54], [0.9, 1.41, 25.11], [2.73, 11.71, 25.38], [2.73, 3.69, 25.29], [0.91, 11.38, 25.88], [2.73, 5.14, 25.97], [0.92, 9.79, 26.23], [0.91, 5.45, 26.51], [2.73, 1.52, 26.84], [0.93, 12.28, 27.29], [2.73, 4.82, 27.86], [0.91, 2.79, 28.14], [0.92, 4.46, 28.29], [1.04, 4.9, 29.85], [6.38, 7.79, 7.39], [6.38, 8.05, 8.94], [6.38, 9.72, 9.23], [4.55, 7.6, 9.36], [6.38, 0.28, 10.0], [4.56, 11.0, 10.33], [6.38, 7.03, 10.82], [6.38, 2.77, 11.03], [4.56, 7.4, 11.28], [6.38, 1.18, 11.39], [4.56, 8.89, 11.87], [4.56, 0.88, 11.92], [6.38, 11.16, 12.16], [6.38, 4.69, 12.64], [4.56, 6.29, 12.6], [6.38, 1.16, 13.47], [4.56, 3.21, 13.57], [6.38, 10.92, 13.8], [4.56, 1.59, 13.83], [6.38, 9.3, 14.12], [4.56, 11.39, 14.12], [6.38, 5.99, 14.79], [4.56, 7.79, 15.07], [4.56, 1.33, 15.48], [6.38, 11.71, 15.68], [6.38, 3.58, 15.89], [4.56, 11.42, 16.16], [6.38, 5.15, 16.27], [4.56, 9.85, 16.53], [4.56, 5.44, 16.75], [6.38, 7.6, 16.94], [6.38, 1.52, 17.36], [4.56, 12.26, 17.63], [6.38, 5.15, 18.31], [4.56, 3.06, 18.36], [6.38, 7.85, 18.6], [4.56, 4.69, 18.66], [6.38, 9.47, 18.89], [4.56, 7.38, 18.94], [6.38, 0.28, 19.63], [4.56, 11.02, 19.9], [4.56, 4.94, 20.31], [6.38, 7.09, 20.51], [6.38, 2.69, 20.73], [4.56, 7.38, 20.99], [6.38, 1.11, 21.1], [4.56, 8.96, 21.36], [4.56, 0.83, 21.58], [6.38, 11.21, 21.78], [6.38, 4.75, 22.19], [4.56, 6.55, 22.46], [6.38, 1.11, 23.15], [4.57, 3.22, 23.13], [6.39, 11.03, 23.42], [4.56, 1.61, 23.46], [6.39, 9.4, 23.72], [4.56, 11.43, 23.8], [6.37, 6.29, 24.74], [4.56, 7.96, 24.51], [4.57, 1.41, 25.11], [6.38, 11.71, 25.39], [6.39, 3.67, 25.38], [4.56, 11.38, 25.88], [6.38, 5.15, 26.0], [4.56, 9.79, 26.23], [4.56, 5.44, 26.51], [6.38, 1.48, 26.91], [4.54, 12.28, 27.29], [6.38, 4.87, 27.95], [4.56, 2.79, 28.13], [4.55, 4.45, 28.28], [4.43, 4.9, 29.83], [0.34, 11.37, 56.61], [6.41, 0.92, 54.88], [5.19, 11.37, 52.84], [0.32, 11.37, 51.16], [6.4, 0.92, 49.45], [1.53, 0.92, 47.41], [0.31, 11.37, 45.68], [6.41, 0.92, 42.66], [5.19, 11.37, 40.94], [0.33, 11.37, 38.9], [6.4, 0.92, 37.18], [1.54, 0.91, 35.52], [0.3, 11.38, 33.42], [6.39, 0.95, 31.69], [0.34, 3.01, 56.61], [6.41, 5.1, 54.88], [5.19, 3.01, 52.84], [0.32, 3.01, 51.16], [6.4, 5.1, 49.45], [1.53, 5.1, 47.41], [0.31, 3.01, 45.68], [6.41, 5.1, 42.66], [5.19, 3.01, 40.94], [0.33, 3.01, 38.9], [6.4, 5.1, 37.18], [1.5, 5.1, 35.55], [0.34, 3.01, 33.47], [6.37, 5.14, 31.86], [3.99, 0.92, 56.61], [2.77, 3.01, 54.88], [1.54, 0.92, 52.84], [3.97, 0.92, 51.16], [2.75, 3.01, 49.45], [5.18, 3.01, 47.41], [3.96, 0.92, 45.68], [2.76, 3.01, 42.66], [1.54, 0.92, 40.94], [3.97, 0.92, 38.9], [2.75, 3.01, 37.18], [5.16, 3.01, 35.52], [3.95, 0.93, 33.42], [2.74, 2.99, 31.75], [0.34, 7.19, 56.61], [6.41, 9.28, 54.88], [5.19, 7.19, 52.84], [0.32, 7.19, 51.16], [6.4, 9.28, 49.45], [1.53, 9.28, 47.41], [0.31, 7.19, 45.68], [6.41, 9.28, 42.66], [5.19, 7.19, 40.94], [0.33, 7.19, 38.9], [6.4, 9.28, 37.18], [1.55, 9.31, 35.53], [0.35, 7.19, 33.5], [6.39, 9.26, 31.73], [3.99, 5.1, 56.61], [2.77, 7.19, 54.88], [1.54, 5.1, 52.84], [3.97, 5.1, 51.16], [2.75, 7.19, 49.45], [5.18, 7.19, 47.41], [3.96, 5.1, 45.68], [2.76, 7.19, 42.66], [1.54, 5.1, 40.94], [3.97, 5.1, 38.9], [2.75, 7.19, 37.18], [5.17, 7.19, 35.52], [3.98, 5.1, 33.47], [2.74, 7.17, 31.73], [3.99, 9.28, 56.61], [2.77, 11.37, 54.88], [1.54, 9.28, 52.84], [3.97, 9.28, 51.16], [2.75, 11.37, 49.45], [5.18, 11.37, 47.41], [3.96, 9.28, 45.68], [2.76, 11.37, 42.66], [1.54, 9.28, 40.94], [3.97, 9.28, 38.9], [2.75, 11.37, 37.18], [5.2, 11.36, 35.53], [3.94, 9.27, 33.43], [2.73, 11.36, 31.7]], "relaxed_positions_A": [[2.73, 7.79, 7.39], [2.73, 8.05, 8.94], [2.73, 9.72, 9.23], [0.91, 7.6, 9.36], [2.73, 0.28, 10.0], [0.91, 11.0, 10.33], [2.73, 7.03, 10.82], [2.74, 2.77, 11.03], [0.91, 7.4, 11.28], [2.73, 1.18, 11.39], [0.92, 8.89, 11.87], [0.91, 0.88, 11.92], [2.73, 11.16, 12.16], [2.73, 4.69, 12.64], [0.91, 6.29, 12.6], [2.73, 1.16, 13.47], [0.91, 3.21, 13.57], [2.73, 10.92, 13.8], [0.91, 1.59, 13.83], [2.74, 9.3, 14.12], [0.91, 11.39, 14.12], [2.73, 5.99, 14.79], [0.91, 7.79, 15.07], [0.91, 1.33, 15.48], [2.73, 11.71, 15.68], [2.73, 3.58, 15.89], [0.91, 11.42, 16.16], [2.73, 5.15, 16.27], [0.91, 9.85, 16.53], [0.91, 5.44, 16.75], [2.73, 7.6, 16.94], [2.73, 1.52, 17.36], [0.91, 12.26, 17.63], [2.73, 5.15, 18.31], [0.91, 3.06, 18.36], [2.73, 7.85, 18.6], [0.91, 4.69, 18.66], [2.73, 9.47, 18.89], [0.91, 7.38, 18.94], [2.73, 0.28, 19.63], [0.91, 11.02, 19.9], [0.91, 4.94, 20.31], [2.73, 7.09, 20.51], [2.73, 2.69, 20.73], [0.91, 7.38, 20.99], [2.73, 1.11, 21.1], [0.91, 8.96, 21.36], [0.91, 0.83, 21.58], [2.73, 11.21, 21.78], [2.73, 4.75, 22.19], [0.91, 6.55, 22.46], [2.74, 1.12, 23.15], [0.9, 3.22, 23.13], [2.73, 11.0, 23.43], [0.91, 1.61, 23.47], [2.73, 9.37, 23.71], [0.91, 11.44, 23.8], [2.74, 6.31, 24.7], [0.91, 7.92, 24.55], [0.91, 1.39, 25.12], [2.74, 11.69, 25.37], [2.73, 3.67, 25.29], [0.91, 11.37, 25.88], [2.74, 5.14, 25.94], [0.91, 9.79, 26.23], [0.91, 5.49, 26.47], [2.74, 1.51, 26.89], [0.92, 12.26, 27.29], [2.74, 4.87, 27.84], [0.91, 2.81, 28.07], [0.92, 4.48, 28.28], [1.04, 4.85, 29.83], [6.38, 7.79, 7.39], [6.38, 8.05, 8.94], [6.38, 9.72, 9.23], [4.55, 7.6, 9.36], [6.38, 0.28, 10.0], [4.56, 11.0, 10.33], [6.38, 7.03, 10.82], [6.38, 2.77, 11.03], [4.56, 7.4, 11.28], [6.38, 1.18, 11.39], [4.56, 8.89, 11.87], [4.56, 0.88, 11.92], [6.38, 11.16, 12.16], [6.38, 4.69, 12.64], [4.56, 6.29, 12.6], [6.38, 1.16, 13.47], [4.56, 3.21, 13.57], [6.38, 10.92, 13.8], [4.56, 1.59, 13.83], [6.38, 9.3, 14.12], [4.56, 11.39, 14.12], [6.38, 5.99, 14.79], [4.56, 7.79, 15.07], [4.56, 1.33, 15.48], [6.38, 11.71, 15.68], [6.38, 3.58, 15.89], [4.56, 11.42, 16.16], [6.38, 5.15, 16.27], [4.56, 9.85, 16.53], [4.56, 5.44, 16.75], [6.38, 7.6, 16.94], [6.38, 1.52, 17.36], [4.56, 12.26, 17.63], [6.38, 5.15, 18.31], [4.56, 3.06, 18.36], [6.38, 7.85, 18.6], [4.56, 4.69, 18.66], [6.38, 9.47, 18.89], [4.56, 7.38, 18.94], [6.38, 0.28, 19.63], [4.56, 11.02, 19.9], [4.56, 4.94, 20.31], [6.38, 7.09, 20.51], [6.38, 2.69, 20.73], [4.56, 7.38, 20.99], [6.38, 1.11, 21.1], [4.56, 8.96, 21.36], [4.56, 0.83, 21.58], [6.38, 11.21, 21.78], [6.38, 4.75, 22.19], [4.56, 6.55, 22.46], [6.38, 1.11, 23.14], [4.56, 3.22, 23.14], [6.38, 11.0, 23.43], [4.56, 1.61, 23.47], [6.39, 9.37, 23.71], [4.56, 11.43, 23.8], [6.38, 6.28, 24.7], [4.56, 7.93, 24.54], [4.56, 1.39, 25.12], [6.38, 11.69, 25.38], [6.38, 3.67, 25.36], [4.56, 11.37, 25.88], [6.38, 5.15, 25.98], [4.56, 9.78, 26.23], [4.56, 5.48, 26.47], [6.38, 1.49, 26.92], [4.55, 12.26, 27.29], [6.39, 4.92, 27.91], [4.56, 2.81, 28.06], [4.55, 4.47, 28.27], [4.44, 4.85, 29.82], [0.32, 11.37, 56.66], [6.39, 0.93, 54.94], [5.17, 11.37, 52.9], [0.3, 11.37, 51.22], [6.38, 0.92, 49.5], [1.51, 0.93, 47.46], [0.29, 11.37, 45.73], [6.39, 0.92, 42.72], [5.17, 11.37, 40.99], [0.31, 11.37, 38.95], [6.38, 0.92, 37.24], [1.53, 0.91, 35.55], [0.28, 11.37, 33.47], [6.38, 0.95, 31.74], [0.32, 3.01, 56.66], [6.39, 5.11, 54.94], [5.17, 3.02, 52.9], [0.3, 3.01, 51.22], [6.38, 5.1, 49.5], [1.51, 5.11, 47.46], [0.29, 3.01, 45.73], [6.39, 5.1, 42.72], [5.17, 3.01, 40.99], [0.31, 3.01, 38.95], [6.38, 5.1, 37.24], [1.5, 5.1, 35.57], [0.33, 3.01, 33.52], [6.38, 5.13, 31.88], [3.97, 0.92, 56.66], [2.75, 3.02, 54.94], [1.53, 0.93, 52.9], [3.95, 0.92, 51.22], [2.73, 3.01, 49.5], [5.16, 3.02, 47.46], [3.94, 0.92, 45.73], [2.74, 3.01, 42.72], [1.52, 0.92, 40.99], [3.95, 0.92, 38.95], [2.73, 3.01, 37.24], [5.16, 3.0, 35.55], [3.93, 0.93, 33.47], [2.74, 2.99, 31.79], [0.32, 7.19, 56.66], [6.39, 9.28, 54.94], [5.17, 7.19, 52.9], [0.3, 7.19, 51.22], [6.38, 9.28, 49.5], [1.51, 9.29, 47.46], [0.29, 7.19, 45.73], [6.39, 9.28, 42.72], [5.17, 7.19, 40.99], [0.31, 7.19, 38.95], [6.38, 9.28, 37.24], [1.53, 9.31, 35.55], [0.33, 7.2, 33.54], [6.39, 9.26, 31.77], [3.97, 5.1, 56.66], [2.75, 7.2, 54.94], [1.53, 5.1, 52.9], [3.95, 5.1, 51.22], [2.73, 7.19, 49.5], [5.16, 7.2, 47.46], [3.94, 5.1, 45.73], [2.74, 7.19, 42.72], [1.52, 5.1, 40.99], [3.95, 5.1, 38.95], [2.73, 7.19, 37.24], [5.16, 7.2, 35.54], [3.97, 5.1, 33.51], [2.74, 7.18, 31.77], [3.97, 9.28, 56.66], [2.75, 11.37, 54.94], [1.53, 9.28, 52.9], [3.95, 9.28, 51.22], [2.73, 11.37, 49.5], [5.16, 11.37, 47.46], [3.94, 9.28, 45.73], [2.74, 11.37, 42.72], [1.52, 9.28, 40.99], [3.95, 9.28, 38.95], [2.73, 11.37, 37.24], [5.18, 11.36, 35.56], [3.93, 9.27, 33.46], [2.73, 11.37, 31.75]], "largest_force_eV_per_A": 0.025}, "notes_on_the_results": {"warnings": ["SrV₂O₆'s bare levels, and so the dipole, are those of its partly filled plane, and may be far from a real surface's. So may the line-up, where the crystals hardly bond.", "Spin–orbit coupling may close or invert GeSb₂Te₄'s gap, so its edges may be out by a few tenths of an eV.", "In r²SCAN's narrower gaps the two crystals' bands overlap, so charge that passes between them may make the offsets too small.", "The comparison with measurements had no search of the whole zone, and took every spin–orbit shift from r²SCAN, so it doesn't test how the edges of GeSb₂Te₄ are found here."]}, "run_times": ["structure search with the learned potential PET-MAD and D3 (228 atoms): 445 s on 16 vCPUs (AMD EPYC).", "r²SCAN+rVV10 potentials and edges of a bulk crystal in our DFT code, 2 runs (7 to 36 atoms): 18 to 26 s each on 16 vCPUs (Intel Xeon).", "HSE06 band edges of a bulk crystal in our DFT code (36 atoms): 17 s on 60 vCPUs (AMD EPYC).", "HSE06 band edges of a bulk crystal in our DFT code (7 atoms): 31 s on 16 vCPUs (AMD EPYC).", "r²SCAN+rVV10 relaxation of a slab in our DFT code, 3 runs (84 to 228 atoms): 124 to 1,247 s each on 16 vCPUs (AMD EPYC).", "r²SCAN+rVV10 single point of a slab in our DFT code, 3 runs (84 to 228 atoms): 102 to 758 s each on 16 vCPUs (AMD EPYC, Intel Xeon).", "HSE06 band edges of SrV₂O₆, at listed points and over the zone, in our DFT code (36 atoms): 31 s on 16 vCPUs (AMD EPYC).", "HSE06 band edges of GeSb₂Te₄, at listed points and over the zone, in our DFT code (7 atoms): 35 s on 16 vCPUs (Intel Xeon).", "HSE06 band edges of GeSb₂Te₄ over the zone, without and with spin–orbit coupling, each started from r²SCAN, in our DFT code (7 atoms): 131 s on 16 vCPUs (Intel Xeon)."]}